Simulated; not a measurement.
{"series": "Adsorption of NH3 on hydroxylated (0001) faces of semiconductors", "what_changes": "the compound", "about": "These values are gathered from the members' own records, and the series may have further members that aren't given here. A pair of members is compared in the methods that have both. The methods disagree on it if two put it in opposite orders, each by more than any stated margin, and it's otherwise too close to tell if one is within that margin. Signs are counted likewise. A percentage is null where the mean size is within the margin. Agreement between methods doesn't show that they're right.", "quantities": [{"quantity": "adsorption energy, in eV", "methods_and_checks": ["Plane-wave PAW DFT, with one adsorbate in a periodic slab's cell. A learned potential proposed the poses, r²SCAN+rVV10 relaxed the best, and the other functionals took its lowest structure, which they relaxed again on metals and left as it was elsewhere, so another form may be lower in them. Each value is for the lowest structure found in which the adsorbate stays whole, counted from the clean slab and the free adsorbate, and is negative for binding. A member that reacted in every start, or in effect in its lowest structure, is missing. Reactions weren't searched for and no barrier was calculated, so a member with no remark on a lower product may be only metastable too. Members can also differ in their cell, as each one's coverage shows, and unlike surfaces in their slab's thickness and in how fully they're ended."], "members": [{"member": "4H-SiC(0001), with one OH on each top Si atom", "note": "1.0 per nm²; hydrogen-bonded; its class is unchecked against measurements", "r²SCAN+rVV10": -0.46, "rev-vdW-DF2": -0.44, "RPBE-D3": -0.37, "HSE06-D3": -0.45, "ωB97M-V": -0.39}, {"member": "AlN(0001), with OH on three in four of the top Al atoms and H₂O on the rest", "note": "1.0 per nm²; hydrogen-bonded; counted from a metastable form of the clean slab; the search also met a lower product of a reaction, at -0.88 eV in r²SCAN+rVV10; its class is unchecked against measurements", "r²SCAN+rVV10": -0.48, "rev-vdW-DF2": -0.48, "RPBE-D3": -0.43, "HSE06-D3": -0.48, "ωB97M-V": -0.4}, {"member": "GaN(0001), with OH on three in four of the top Ga atoms and H₂O on the rest", "note": "1.0 per nm²; hydrogen-bonded; counted from a metastable form of the clean slab; the search also met a lower product of a reaction, at -0.98 eV in r²SCAN+rVV10; its class is unchecked against measurements", "r²SCAN+rVV10": -0.6, "rev-vdW-DF2": -0.6, "RPBE-D3": -0.56, "HSE06-D3": -0.59, "ωB97M-V": -0.49}, {"member": "hydroxylated wurtzite ZnO(0001), with 5.6 bridging OH per nm²", "note": "0.9 per nm²; N bonded to the surface's Zn at 2.03 Å, hydrogen-bonded, with 4 Zn–O bonds of the slab opened; its class is unchecked against measurements", "r²SCAN+rVV10": -1.08, "rev-vdW-DF2": -1.12, "RPBE-D3": -1.34, "HSE06-D3": -1.22, "ωB97M-V": -1.0}], "agreement": {"margin": 0.05, "all methods": {"on_each_member's_sign": {"agree": 4, "disagree": 0}, "on_each_pair's_order": {"agree": 5, "disagree": 0, "too_close_to_tell": 1}}, "rev-vdW-DF2 against r²SCAN+rVV10": {"on_each_member's_sign": {"agree": 4, "disagree": 0}, "on_each_pair's_order": {"agree": 5, "disagree": 0, "too_close_to_tell": 1}, "mean_difference": -0.005, "mean_absolute_difference_as_percent_of_the_mean_size": 2.3, "mean_absolute_difference_in_changes_between_members_as_percent_of_their_mean_size": 9.1}, "RPBE-D3 against r²SCAN+rVV10": {"on_each_member's_sign": {"agree": 4, "disagree": 0}, "on_each_pair's_order": {"agree": 5, "disagree": 0, "too_close_to_tell": 1}, "mean_difference": -0.02, "mean_absolute_difference_as_percent_of_the_mean_size": 16.8, "mean_absolute_difference_in_changes_between_members_as_percent_of_their_mean_size": 53.5}, "HSE06-D3 against r²SCAN+rVV10": {"on_each_member's_sign": {"agree": 4, "disagree": 0}, "on_each_pair's_order": {"agree": 5, "disagree": 0, "too_close_to_tell": 1}, "mean_difference": -0.03, "mean_absolute_difference_as_percent_of_the_mean_size": 6.1, "mean_absolute_difference_in_changes_between_members_as_percent_of_their_mean_size": 23.2}, "ωB97M-V against r²SCAN+rVV10": {"on_each_member's_sign": {"agree": 4, "disagree": 0}, "on_each_pair's_order": {"agree": 5, "disagree": 0, "too_close_to_tell": 1}, "mean_difference": 0.085, "mean_absolute_difference_as_percent_of_the_mean_size": 13.0, "mean_absolute_difference_in_changes_between_members_as_percent_of_their_mean_size": 6.1}}}]}